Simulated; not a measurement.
{"series": "Local modes of N_O–Ti_Hf in Hf₀.₅Zr₀.₅O₂ in hafnia's polar orthorhombic form, with Hf and Zr in alternate (001) planes, by charge", "what_changes": "the charge", "about": "These values are gathered from the members' own records, and the series may have further members that aren't given here. A pair of members is compared in the methods that have both. The methods disagree on it if two put it in opposite orders, each by more than any stated margin, and it's otherwise too close to tell if one is within that margin. Signs are counted likewise. A percentage is null where the mean size is within the margin. Agreement between methods doesn't show that they're right.", "quantities": [{"quantity": "the harmonic wavenumber of the highest local vibrational mode of the defect's light atoms and their neighbours, in cm⁻¹", "methods_and_checks": ["Plane-wave PAW DFT in VASP, by finite displacements, in cells of 64 to 224 sites. Each method relaxes the defect itself, on one fixed lattice. A mode counts as local only outside the host's phonon bands, so a defect with none may still vibrate faster than one whose mode lies in a gap between them. Another method's value is for the mode that is highest in r²SCAN, though it may not be that method's own highest. It's r²SCAN's value times their ratio, which may be from a smaller cell or fewer k-points. A small v is a vacancy. For modes of heavier atoms, r²SCAN passed a check against 45 measured lines in semiconductors, with none in an oxide. It found no mode for one. Its harmonic values of the rest were 2.0% off on average and 9% at worst, and its changes between defects in one host were 8% off, with the right sign in 269 of the 270 that were over 3%. HSE06 was about 2% off, and PBEsol and RPBE 3 to 4% too low."], "members": [{"member": "+1", "note": "In r²SCAN it lies 5% above the host's phonon bands, but so near them that the longest longitudinal optical waves, which the cell lacks, may reach it. The light atom with the largest share is N (52%), which is nearest to O at 1.50 Å and Ti at 2.08 Å.", "r²SCAN": 825.0, "HSE06": 894.0, "PBEsol": 843.0, "RPBE": 805.0}, {"member": "+3", "note": "In r²SCAN it lies 20% above the host's phonon bands. The light atom with the largest share is N (60%), which is nearest to O at 1.44 Å and O at 1.45 Å.", "r²SCAN": 943.0, "HSE06": 1002.0, "PBEsol": 946.0, "RPBE": 922.0}], "agreement": {"margin": 10.0, "all methods": {"on_each_member's_sign": {"agree": 2, "disagree": 0}, "on_each_pair's_order": {"agree": 1, "disagree": 0}}, "HSE06 against r²SCAN": {"on_each_member's_sign": {"agree": 2, "disagree": 0}, "on_each_pair's_order": {"agree": 1, "disagree": 0}, "mean_difference": 64.0, "mean_absolute_difference_as_percent_of_the_mean_size": 7.2, "mean_absolute_difference_in_changes_between_members_as_percent_of_their_mean_size": 8.5}, "PBEsol against r²SCAN": {"on_each_member's_sign": {"agree": 2, "disagree": 0}, "on_each_pair's_order": {"agree": 1, "disagree": 0}, "mean_difference": 10.5, "mean_absolute_difference_as_percent_of_the_mean_size": 1.2, "mean_absolute_difference_in_changes_between_members_as_percent_of_their_mean_size": 12.7}, "RPBE against r²SCAN": {"on_each_member's_sign": {"agree": 2, "disagree": 0}, "on_each_pair's_order": {"agree": 1, "disagree": 0}, "mean_difference": -20.5, "mean_absolute_difference_as_percent_of_the_mean_size": 2.3, "mean_absolute_difference_in_changes_between_members_as_percent_of_their_mean_size": 0.8}}}]}